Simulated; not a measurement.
{"material": "C222₁ Y₃TaO₇(110) on Fm-3m PbS(111)", "family": "junctions of semiconductors and insulators", "design": {"substrate": "PbS", "film": "Y3TaO7", "fit": 1}, "method": "One abrupt interface between two stoichiometric slabs in vacuum, at 0 K, with the film strained to the substrate. Indices are on the axes of each space group's standard setting. Each crystal was relaxed beforehand in r²SCAN+rVV10 in VASP. The learned potential PET-MAD ranked its faces and endings, and with D3 chose the arrangement, and but for magnetic metals and some other magnets set the film's thinning and inner displacements and each slab's far face, which DFT holds as they are. r²SCAN+rVV10 in our DFT code (PAW, 480 eV, dipole correction) relaxed up to 6 Å on each side of the interface, and the same atoms of each slab alone, for up to three pairs of endings. The values are those of the pair with the highest work of separation less the cost of its two cuts, which is the potential's less what the bare slabs gain in DFT. Band edges are those of the unstrained bulk crystals in HSE06, plus any spin–orbit shift, lined up by the atoms' potentials in each slab's middle, and followed to the interface along any field there. The spin–orbit shifts of PbS are HSE06's own, on that build. They're how far the whole zone's edges move, against the mean potential, when the coupling is turned on. The spin–orbit shifts of Y₃TaO₇ are from r²SCAN in VASP.", "check_against_measurements": {"summary": "The valence offsets were compared with published measurements on 103 pairs, whatever face was measured, and the conduction offsets on 40, many of them derived from measured gaps. They were 0.91 and 0.93 eV off (root mean square). Half of the valence offsets were within 0.38 eV, but 19 missed by over 1 eV, and the worst by 3.9 eV. Sorted afterwards, those with a face that is said to be made neutral by a partly filled plane, or with a warning of a field, did no better than predicting no change, and those with a gap of over 6 eV were about 1.2 eV off. The work and the dipole are unchecked. About a fifth of the library was added after this comparison: most of its magnets, ordered alloys and semimetals, every crystal of over 24 atoms, and those with Pr, Nd or a noble gas.", "properties": {"valence offset": {"bar": "missed, with a mean error in a change of 0.92 eV, against a bar of 0.35 and 1.76 for predicting no change", "least_change_taken_as_resolved": "0.95 eV"}, "conduction offset": {"bar": "missed, with a mean error in a change of 0.70 eV, against a bar of 0.35 and 1.42 for predicting no change", "least_change_taken_as_resolved": "0.95 eV"}}}, "known_limit": "Our DFT code often warns that a k-mesh, which is shifted off Γ, lacks the crystal's symmetry. For 107 bulk crystals with that warning, the HSE06 gaps were within 0.1 eV of VASP's. Its effect on the slabs is untested.", "warnings": ["Nothing tests how far the two crystals would react in time, or whether this interface could be grown. Other faces, endings or oxygen contents can give very different values."], "caution": "Some of these results are doubtful; see the notes after them.", "substrate": {"formula": "PbS", "space_group": "Fm-3m", "lattice_lengths_A": [5.944, 5.944, 5.944], "face": "(111)", "cells_in_the_ending": 2, "outer_planes_before_relaxing": "Pb, S₂ at 1.7 Å", "on_the_relaxed_bare_face": "each element's outermost atom lies at a depth of 0.0 Å for Pb and 1.3 Å for S", "hse06_gap_eV": 0.3, "r2scan_rvv10_gap_without_spin_orbit_coupling_eV": 0.59, "spin_orbit_coupling_included": true, "bare_ionisation_energy_eV": 4.0, "bare_electron_affinity_eV": 3.7}, "film": {"formula": "Y3TaO7", "space_group": "C222_1", "lattice_lengths_A": [7.451, 10.467, 7.424], "face": "(110)", "cells_in_the_ending": 1, "outer_planes_before_relaxing": "O₃, Y₂ at 0.9 Å, Y₂ at 1.2 Å, O₃ at 1.9 Å (the cut goes through a plane of O₄, and leaves it partly filled, with O₃)", "on_the_relaxed_bare_face": "each element's outermost atom lies at a depth of 0.0 Å for O, 0.7 Å for Y and 4.1 Å for Ta", "note": "The lattice lengths are the unstrained crystal's, and the bare levels the strained film's.", "hse06_gap_eV": 5.07, "r2scan_rvv10_gap_without_spin_orbit_coupling_eV": 4.06, "spin_orbit_coupling_included": true, "bare_ionisation_energy_eV": 7.24, "bare_electron_affinity_eV": 2.17}, "fit": "2 cells of Y₃TaO₇(110) on 6 of PbS(111), with [001] along [1-21], in 91.8 Å² and 216 atoms; the film is strained by −1.8% and −1.9% in the plane and +1.7% along its normal", "values": {"valence_offset_eV": -2.93, "conduction_offset_eV": 1.83, "work_of_separation_J_per_m2": 0.4, "shortest_distance_across_A": 2.52, "interface_dipole_eV": 0.3, "alignment": "straddling (type I), with the lower conduction edge in PbS and the higher valence edge in PbS"}, "standard_errors": {"work_of_separation_J_per_m2": 0.02, "valence_offset_eV": 0.54, "conduction_offset_eV": 0.54, "interface_dipole_eV": 0.44}, "definitions": {"valence_offset_eV": "The film's valence edge less the substrate's.", "conduction_offset_eV": "The film's conduction edge less the substrate's.", "work_of_separation_J_per_m2": "The energy to part the interface into two relaxed slabs, with the film still strained.", "shortest_distance_across_A": "The shortest distance between an atom of the substrate and one of the film.", "interface_dipole_eV": "How far joining raises the film's levels against the substrate's, from where a common vacuum level puts them.", "standard_errors": "Rough allowances for tied endings, a field in a slab, charge in r²SCAN's bands or a semimetal's gap on the k-mesh. They aren't statistical, and leave out the method's own error."}, "search": ["the learned potential PET-MAD, with D3's dispersion, relaxed 32 placings of 2 pairs of endings, and has a work of separation of 0.43 J/m² for this one", "PbS(111) is made neutral by a partly filled outer plane, and ends, before relaxing and in 2 cells of its face, in Pb, S₂ at 1.7 Å", "Y₃TaO₇ ends, before relaxing and in one cell of its face, in O₃, Y₂ at 0.9 Å, Y₂ at 1.2 Å, O₃ at 1.9 Å (the cut goes through a plane of O₄, and leaves it partly filled, with O₃)", "Y₃TaO₇ is chiral, and the search may have laid it in either hand"], "other_endings": ["in the same DFT with Y₃TaO₇ ending in O, O₃ at 1.5 Å, Y₂Ta₂ at 1.9 Å, O₃ at 2.3 Å (the cut goes through a plane of O₂, and leaves it partly filled, with O), which ranks 0.04 J/m² behind: valence offset −4.01 eV, conduction offset +0.76 eV, dipole −0.59 eV and work of separation 0.36 J/m², with a bare ionisation energy of 7.42 eV for Y₃TaO₇ and O–Pb nearest across (its joined cell's furthest atom, of O, moved 1.24 Å; less sure, for a rearranged joined cell and a rearranged bare slab)", "another pair of endings ties with the first, in this ranking or in the potential's alone, so its values could have come first"], "bonding": "shortest distance across 2.52 Å (O–Pb, the film's atom first); contacts within 1.17 times their covalent radii and 0.7 Å of both atoms' shortest: Y–Pb 3.3 per nm² at 3.35–3.71 Å", "structure": {"cell_A": [[0.0, 7.28, 0.0], [-12.61, 0.0, 0.0], [0.0, 0.0, 57.6]], "symbols": "Pb S S Pb Pb S S Pb Pb S S Pb Pb S S Pb Pb S S Pb Pb S S Pb Pb S S Pb Pb S S Pb Pb S S Pb Pb S S Pb Pb S S Pb Pb S S Pb Pb S S Pb Pb S S Pb Pb S S Pb Pb S S Pb Pb S S Pb Pb S S Pb Pb S S Pb Pb S S Pb Pb S S Pb O O O O Ta Y Y Ta O O O O O O O Y Y Y Y O O O O O O O Ta Y Y Ta O O O O O O O Y Y Y Y O O O O O O O Ta Y Y Ta O O O O O O O Y Y Y Y O O O O O O O Ta Y Y Ta O O O O O O O Y Y Y Y O O O O O O O Ta Y Y Ta O O O O O O O Y Y Y Y O O O O O O O Ta Y Y Ta O O O O O O O Y Y Y Y O O O", "substrate_atoms": 84, "positions_from_the_learned_potential_A": [[-6.3, 6.24, 7.18], [-8.41, 5.03, 8.5], [-6.31, 1.09, 8.7], [-8.41, 0.05, 10.34], [-6.3, 3.64, 10.34], [-6.31, 5.99, 12.1], [-8.41, 2.51, 12.01], [-6.3, 1.21, 13.79], [-8.41, 4.85, 13.79], [-8.41, 0.0, 15.5], [-6.3, 3.64, 15.5], [-8.41, 2.43, 17.22], [-6.3, 6.07, 17.22], [-6.3, 1.21, 18.94], [-8.41, 4.85, 18.94], [-6.3, 3.64, 20.65], [-8.41, 0.0, 20.65], [-8.41, 2.43, 22.37], [-6.3, 6.07, 22.37], [-8.41, 4.85, 24.08], [-6.3, 1.21, 24.08], [-6.34, 3.7, 25.73], [-8.43, 7.2, 25.88], [-6.35, 6.04, 27.59], [-8.41, 2.43, 27.58], [-8.32, 4.9, 29.21], [-6.3, 1.27, 29.12], [-6.24, 3.39, 30.61], [-2.1, 6.24, 7.18], [-4.2, 5.03, 8.5], [-2.11, 1.09, 8.7], [-4.21, 0.05, 10.34], [-2.1, 3.64, 10.34], [-2.1, 5.99, 12.1], [-4.2, 2.51, 12.01], [-2.1, 1.21, 13.79], [-4.2, 4.85, 13.79], [-4.2, 0.0, 15.5], [-2.1, 3.64, 15.5], [-4.2, 2.43, 17.22], [-2.1, 6.07, 17.22], [-2.1, 1.21, 18.94], [-4.2, 4.85, 18.94], [-2.1, 3.64, 20.65], [-4.2, 0.0, 20.65], [-4.2, 2.43, 22.37], [-2.1, 6.07, 22.37], [-4.2, 4.85, 24.08], [-2.1, 1.21, 24.08], [-2.09, 3.71, 25.74], [-4.14, 7.21, 25.74], [-2.1, 6.0, 27.49], [-4.25, 2.33, 27.46], [-4.18, 4.55, 29.38], [-2.16, 1.21, 29.03], [-2.23, 3.16, 30.67], [-10.5, 6.24, 7.18], [-12.61, 5.03, 8.5], [-10.51, 1.09, 8.7], [-0.0, 0.05, 10.34], [-10.5, 3.64, 10.34], [-10.51, 5.99, 12.1], [-12.61, 2.51, 12.01], [-10.51, 1.21, 13.79], [-12.61, 4.85, 13.79], [0.0, 0.0, 15.5], [-10.51, 3.64, 15.5], [0.0, 2.43, 17.22], [-10.51, 6.07, 17.22], [-10.51, 1.21, 18.94], [-12.61, 4.85, 18.94], [-10.51, 3.64, 20.65], [0.0, 0.0, 20.65], [0.0, 2.43, 22.37], [-10.51, 6.07, 22.37], [0.0, 4.85, 24.08], [-10.51, 1.21, 24.08], [-10.52, 3.7, 25.75], [-0.05, 7.24, 25.84], [-10.41, 6.08, 27.58], [-0.02, 2.35, 27.55], [-0.25, 4.66, 29.56], [-10.55, 1.28, 29.19], [-10.6, 3.49, 30.58], [-1.22, 3.35, 50.42], [-3.73, 0.34, 49.35], [-1.39, 6.04, 49.25], [-3.79, 4.5, 49.35], [-1.89, 4.14, 48.99], [-11.2, 2.51, 48.87], [-11.61, 6.08, 48.85], [-1.96, 0.52, 48.65], [-0.15, 0.96, 49.04], [-2.6, 2.37, 48.27], [-12.58, 4.13, 48.2], [-1.95, 0.3, 46.8], [-2.12, 4.4, 46.77], [-11.33, 2.28, 46.71], [-11.33, 6.14, 46.65], [-2.92, 2.4, 45.95], [-12.59, 4.23, 45.97], [-12.33, 0.58, 45.48], [-3.03, 5.95, 45.52], [-0.89, 2.44, 44.89], [-0.96, 6.02, 44.83], [-3.85, 0.78, 44.64], [-3.78, 3.91, 44.54], [-12.21, 0.4, 43.14], [-3.41, 6.04, 43.07], [-12.16, 4.56, 42.93], [-10.32, 4.21, 42.63], [-0.63, 2.48, 42.64], [-1.08, 6.11, 42.61], [-10.31, 0.57, 42.62], [-2.16, 0.92, 42.33], [-10.91, 2.4, 42.18], [-2.11, 4.05, 42.11], [-10.54, 0.27, 40.71], [-10.47, 4.42, 40.61], [-0.75, 2.38, 40.42], [-0.81, 6.07, 40.36], [-11.28, 2.35, 39.76], [-1.99, 4.22, 39.72], [-1.79, 0.58, 39.35], [-11.41, 5.99, 39.32], [-2.97, 2.43, 38.72], [-3.02, 6.02, 38.66], [-12.21, 0.78, 38.46], [-12.15, 3.91, 38.37], [-1.67, 0.4, 36.96], [-11.79, 6.04, 36.91], [-1.67, 4.49, 36.85], [-12.44, 4.22, 36.48], [-2.71, 2.46, 36.45], [-3.13, 6.08, 36.43], [-12.37, 0.57, 36.48], [-10.51, 0.89, 36.03], [-0.35, 2.39, 36.02], [-10.53, 4.02, 35.99], [-0.05, 0.22, 34.59], [-0.05, 4.41, 34.44], [-2.72, 2.57, 34.22], [-2.76, 5.94, 34.22], [-0.7, 2.16, 33.65], [-10.49, 4.28, 33.73], [-3.78, 0.54, 33.29], [-0.75, 6.12, 33.04], [-11.37, 2.4, 32.66], [-11.25, 6.05, 32.55], [-1.77, 0.66, 32.42], [-7.53, 3.35, 50.42], [-10.04, 0.34, 49.35], [-7.69, 6.04, 49.25], [-10.1, 4.5, 49.35], [-8.2, 4.14, 48.99], [-4.9, 2.51, 48.87], [-5.3, 6.08, 48.85], [-8.26, 0.52, 48.65], [-6.46, 0.96, 49.04], [-8.9, 2.37, 48.27], [-6.28, 4.13, 48.2], [-8.26, 0.3, 46.8], [-8.43, 4.4, 46.77], [-5.02, 2.28, 46.71], [-5.03, 6.14, 46.65], [-9.22, 2.4, 45.95], [-6.28, 4.23, 45.97], [-6.02, 0.58, 45.48], [-9.33, 5.95, 45.52], [-7.2, 2.44, 44.89], [-7.26, 6.02, 44.83], [-10.15, 0.78, 44.64], [-10.09, 3.91, 44.54], [-5.91, 0.4, 43.14], [-9.71, 6.04, 43.07], [-5.86, 4.56, 42.93], [-4.01, 4.21, 42.63], [-6.93, 2.48, 42.64], [-7.38, 6.11, 42.61], [-4.0, 0.57, 42.62], [-8.46, 0.92, 42.33], [-4.6, 2.4, 42.18], [-8.41, 4.05, 42.11], [-4.24, 0.27, 40.71], [-4.17, 4.42, 40.61], [-7.06, 2.38, 40.42], [-7.11, 6.07, 40.36], [-4.98, 2.35, 39.76], [-8.29, 4.22, 39.72], [-8.09, 0.58, 39.35], [-5.1, 5.99, 39.32], [-9.27, 2.43, 38.72], [-9.32, 6.02, 38.66], [-5.91, 0.78, 38.46], [-5.84, 3.91, 38.37], [-7.97, 0.4, 36.97], [-5.48, 6.04, 36.91], [-7.97, 4.51, 36.83], [-6.12, 4.22, 36.47], [-9.01, 2.47, 36.46], [-9.44, 6.1, 36.44], [-6.06, 0.57, 36.49], [-4.21, 0.87, 36.0], [-6.65, 2.39, 36.03], [-4.23, 4.02, 35.96], [-6.38, 0.21, 34.6], [-6.36, 4.39, 34.42], [-9.03, 2.59, 34.21], [-9.08, 5.98, 34.24], [-7.0, 2.15, 33.65], [-4.19, 4.25, 33.66], [-10.08, 0.56, 33.22], [-7.08, 6.12, 33.05], [-5.02, 2.36, 32.66], [-4.98, 6.06, 32.55], [-8.06, 0.67, 32.41]], "relaxed_positions_A": [[-6.3, 6.24, 7.18], [-8.41, 5.03, 8.5], [-6.31, 1.09, 8.7], [-8.41, 0.05, 10.34], [-6.3, 3.64, 10.34], [-6.31, 5.99, 12.1], [-8.41, 2.51, 12.01], [-6.3, 1.21, 13.79], [-8.41, 4.85, 13.79], [-8.41, 0.0, 15.5], [-6.3, 3.64, 15.5], [-8.41, 2.43, 17.22], [-6.3, 6.07, 17.22], [-6.3, 1.21, 18.94], [-8.41, 4.85, 18.94], [-6.3, 3.64, 20.65], [-8.41, 0.0, 20.65], [-8.41, 2.43, 22.37], [-6.3, 6.07, 22.37], [-8.41, 4.85, 24.08], [-6.3, 1.21, 24.08], [-6.33, 3.69, 25.74], [-8.44, 7.21, 25.88], [-6.34, 6.02, 27.52], [-8.42, 2.38, 27.56], [-8.32, 4.88, 29.14], [-6.28, 1.26, 29.14], [-6.3, 3.39, 30.58], [-2.1, 6.24, 7.18], [-4.2, 5.03, 8.5], [-2.11, 1.09, 8.7], [-4.21, 0.05, 10.34], [-2.1, 3.64, 10.34], [-2.1, 5.99, 12.1], [-4.2, 2.51, 12.01], [-2.1, 1.21, 13.79], [-4.2, 4.85, 13.79], [-4.2, 0.0, 15.5], [-2.1, 3.64, 15.5], [-4.2, 2.43, 17.22], [-2.1, 6.07, 17.22], [-2.1, 1.21, 18.94], [-4.2, 4.85, 18.94], [-2.1, 3.64, 20.65], [-4.2, 0.0, 20.65], [-4.2, 2.43, 22.37], [-2.1, 6.07, 22.37], [-4.2, 4.85, 24.08], [-2.1, 1.21, 24.08], [-2.09, 3.71, 25.76], [-4.14, 7.22, 25.78], [-2.1, 6.01, 27.45], [-4.24, 2.32, 27.47], [-4.22, 4.58, 29.4], [-2.16, 1.22, 29.07], [-2.23, 3.22, 30.65], [-10.5, 6.24, 7.18], [-12.61, 5.03, 8.5], [-10.51, 1.09, 8.7], [-0.0, 0.05, 10.34], [-10.5, 3.64, 10.34], [-10.51, 5.99, 12.1], [-12.61, 2.51, 12.01], [-10.51, 1.21, 13.79], [-12.61, 4.85, 13.79], [0.0, 0.0, 15.5], [-10.51, 3.64, 15.5], [0.0, 2.43, 17.22], [-10.51, 6.07, 17.22], [-10.51, 1.21, 18.94], [-12.61, 4.85, 18.94], [-10.51, 3.64, 20.65], [0.0, 0.0, 20.65], [0.0, 2.43, 22.37], [-10.51, 6.07, 22.37], [0.0, 4.85, 24.08], [-10.51, 1.21, 24.08], [-10.52, 3.71, 25.77], [-0.04, 7.25, 25.87], [-10.45, 6.06, 27.55], [-0.02, 2.34, 27.55], [-0.21, 4.69, 29.6], [-10.55, 1.29, 29.2], [-10.55, 3.51, 30.57], [-1.21, 3.35, 50.4], [-3.73, 0.33, 49.34], [-1.38, 6.04, 49.23], [-3.78, 4.49, 49.34], [-1.88, 4.14, 48.97], [-11.19, 2.5, 48.85], [-11.6, 6.08, 48.84], [-1.95, 0.51, 48.64], [-0.15, 0.95, 49.03], [-2.59, 2.37, 48.25], [-12.57, 4.12, 48.19], [-1.94, 0.3, 46.79], [-2.11, 4.39, 46.75], [-11.32, 2.27, 46.7], [-11.32, 6.14, 46.64], [-2.91, 2.39, 45.94], [-12.58, 4.23, 45.96], [-12.32, 0.57, 45.47], [-3.02, 5.95, 45.51], [-0.88, 2.43, 44.88], [-0.95, 6.02, 44.82], [-3.84, 0.77, 44.63], [-3.77, 3.91, 44.53], [-12.2, 0.4, 43.13], [-3.4, 6.04, 43.06], [-12.15, 4.55, 42.91], [-10.31, 4.21, 42.62], [-0.62, 2.47, 42.63], [-1.07, 6.11, 42.6], [-10.3, 0.57, 42.61], [-2.15, 0.92, 42.32], [-10.9, 2.4, 42.17], [-2.1, 4.04, 42.1], [-10.54, 0.27, 40.7], [-10.47, 4.41, 40.6], [-0.74, 2.38, 40.41], [-0.8, 6.06, 40.35], [-11.27, 2.35, 39.75], [-1.98, 4.21, 39.71], [-1.78, 0.57, 39.34], [-11.4, 5.99, 39.3], [-2.96, 2.42, 38.7], [-3.01, 6.02, 38.64], [-12.21, 0.77, 38.45], [-12.14, 3.91, 38.36], [-1.67, 0.4, 36.96], [-11.78, 6.04, 36.9], [-1.66, 4.49, 36.85], [-12.43, 4.23, 36.46], [-2.69, 2.46, 36.44], [-3.12, 6.08, 36.41], [-12.36, 0.57, 36.46], [-10.51, 0.89, 36.01], [-0.33, 2.39, 36.02], [-10.52, 4.02, 35.99], [-0.07, 0.2, 34.58], [-0.04, 4.42, 34.44], [-2.71, 2.55, 34.23], [-2.74, 5.94, 34.22], [-0.69, 2.15, 33.61], [-10.48, 4.26, 33.72], [-3.77, 0.54, 33.27], [-0.75, 6.1, 33.0], [-11.34, 2.39, 32.69], [-11.24, 6.05, 32.57], [-1.76, 0.65, 32.41], [-7.52, 3.35, 50.4], [-10.03, 0.33, 49.34], [-7.68, 6.04, 49.23], [-10.09, 4.49, 49.34], [-8.19, 4.14, 48.97], [-4.89, 2.5, 48.85], [-5.29, 6.08, 48.84], [-8.26, 0.51, 48.64], [-6.45, 0.95, 49.03], [-8.9, 2.37, 48.25], [-6.27, 4.12, 48.19], [-8.25, 0.3, 46.79], [-8.42, 4.39, 46.75], [-5.02, 2.27, 46.7], [-5.02, 6.14, 46.64], [-9.22, 2.39, 45.94], [-6.27, 4.23, 45.96], [-6.02, 0.57, 45.47], [-9.33, 5.95, 45.51], [-7.19, 2.43, 44.88], [-7.25, 6.02, 44.82], [-10.14, 0.77, 44.63], [-10.08, 3.91, 44.53], [-5.9, 0.4, 43.13], [-9.71, 6.04, 43.06], [-5.85, 4.55, 42.91], [-4.0, 4.21, 42.62], [-6.93, 2.47, 42.63], [-7.38, 6.11, 42.6], [-4.0, 0.57, 42.61], [-8.46, 0.92, 42.32], [-4.59, 2.4, 42.17], [-8.4, 4.04, 42.1], [-4.23, 0.27, 40.7], [-4.16, 4.41, 40.6], [-7.05, 2.38, 40.41], [-7.1, 6.06, 40.35], [-4.97, 2.35, 39.75], [-8.28, 4.21, 39.71], [-8.08, 0.57, 39.34], [-5.09, 5.99, 39.3], [-9.26, 2.42, 38.7], [-9.32, 6.02, 38.64], [-5.9, 0.77, 38.45], [-5.84, 3.91, 38.36], [-7.97, 0.4, 36.97], [-5.47, 6.03, 36.9], [-7.96, 4.51, 36.82], [-6.11, 4.22, 36.45], [-8.99, 2.47, 36.44], [-9.43, 6.1, 36.43], [-6.05, 0.57, 36.47], [-4.2, 0.87, 35.99], [-6.63, 2.38, 36.02], [-4.21, 4.02, 35.96], [-6.38, 0.2, 34.6], [-6.34, 4.39, 34.42], [-9.01, 2.58, 34.21], [-9.06, 5.97, 34.23], [-6.98, 2.15, 33.62], [-4.16, 4.24, 33.65], [-10.06, 0.56, 33.21], [-7.07, 6.11, 33.04], [-5.0, 2.36, 32.67], [-4.96, 6.05, 32.57], [-8.05, 0.66, 32.41]], "largest_force_eV_per_A": 0.031}, "notes_on_the_results": {"warnings": ["PbS's bare levels, and so the dipole, are those of its partly filled plane, and may be far from a real surface's. So may the line-up, where the crystals hardly bond.", "Spin–orbit coupling may close or invert PbS's gap, so its edges may be out by a few tenths of an eV.", "In the slab of Y₃TaO₇, the elements' potentials have shifted from the bulk's by amounts that differ by 0.26 eV, and their mean places its edges.", "Y₃TaO₇'s bare levels, and so the dipole, are those of its partly filled plane, and may be far from a real surface's. So may the line-up, where the crystals hardly bond.", "The comparison with measurements had no search of the whole zone, and took every spin–orbit shift from r²SCAN, so it doesn't test how the edges of PbS are found here."]}, "run_times": ["structure search with the learned potential PET-MAD and D3 (216 atoms): 776 s on 16 vCPUs (AMD EPYC).", "r²SCAN+rVV10 potentials and edges of a bulk crystal in our DFT code, 2 runs (2 to 22 atoms): 5 to 15 s each on 16 vCPUs (AMD EPYC).", "HSE06 band edges of a bulk crystal in our DFT code (2 atoms): 8 s on 16 vCPUs (AMD EPYC).", "HSE06 band edges of a bulk crystal in our DFT code (22 atoms): 13 s on 60 vCPUs (AMD EPYC).", "r²SCAN+rVV10 relaxation of a slab in our DFT code, 5 runs (84 to 216 atoms): 143 to 2,245 s each on 16 vCPUs (Intel Xeon).", "r²SCAN+rVV10 single point of a slab in our DFT code, 5 runs (84 to 216 atoms): 122 to 612 s each on 16 vCPUs (Intel Xeon).", "HSE06 band edges of PbS, at listed points and over the zone, in our DFT code (2 atoms): 9 s on 16 vCPUs (AMD EPYC).", "HSE06 band edges of PbS over the zone, without and with spin–orbit coupling, each started from r²SCAN, in our DFT code (2 atoms): 54 s on 16 vCPUs (Intel Xeon).", "HSE06 band edges of Y₃TaO₇, at listed points and over the zone, in our DFT code (22 atoms): 29 s on 16 vCPUs (Intel Xeon)."]}